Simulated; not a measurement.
{"formula": "ScHf3Mo8", "space_group": "R3m", "property": "orbital make-up of the electronic states", "method": {"name": "r²SCAN, with Löwdin's projections of the states", "program": "our DFT code", "known_error": "In our tests on 61 crystals, our DFT code and VASP agreed within 0.05 eV on a centre and 1 point on a share nine times in ten, but another choice of orbitals often changes a share by 10 to 60% of itself, and typically moves a centre by 0.1 eV, or by 0.3 for an early metal's d and 0.7 for a metal's p."}, "notes": ["Our DFT code projects the states on free atoms' orbitals, made orthogonal by Löwdin's method, and our own script averages over energy, so counts and shares are approximate.", "A shell's centre is the mean energy of the middle 80% of its filled states, over all its element's atoms, and its marks are the means around their 10% and 90% points. Its count includes its share of the bonds, so a formally empty shell has one too.", "Energies are from the Fermi level, and states are counted down to −17 eV. A shell may have gaps between its marks, so its centre is a mean and needn't be a level. Weight in a distant band can pull a mark far out, and the centre too.", "Densities of states are of both spins, and are converged to about 5%, except beside narrow peaks and in dips. Those at the Fermi level are averaged over about 0.1 eV, so beside a steep edge they take in its tail.", "The rest of the states lies in shells that aren't named, such as most elements' outer s, or in no orbital, as between the atoms. Most metals' empty p shells aren't projected on, so their neighbours' counts and shares take in part of that weight.", "The d shell of Sc is wide enough to take in part of the neighbours' states, so its weight in the filled states and at the Fermi level can be too high.", "These states are calculated without spin–orbit coupling, which would split Hf 5d."], "values": {"filled_shells": {"Sc 3d": {"electrons_per_atom": 1.7, "centre_eV": -1.29, "lower_mark_eV": -3.5, "upper_mark_eV": -0.2}, "Hf 5d": {"electrons_per_atom": 2.9, "centre_eV": -1.62, "lower_mark_eV": -3.6, "upper_mark_eV": -0.4}, "Mo 4d": {"electrons_per_atom": 5.3, "centre_eV": -2.22, "lower_mark_eV": -4.0, "upper_mark_eV": -0.7}}, "states_at_the_fermi_level_per_eV_per_atom": 0.54, "mean_states_per_eV_per_atom_in_ranges_from_the_fermi_level": {"−1.5 to 0 eV": 1.2, "−0.3 to 0 eV": 0.71, "0 to 0.3 eV": 0.5, "0 to 1.5 eV": 0.75}, "shares_at_the_fermi_level_percent": {"Mo 4d": 56, "Hf 5d": 22, "Sc 3d": 7, "the rest": 15}, "states_at_the_fermi_level_per_eV_per_atom_of_its_element": {"Sc 3d": 0.44, "Hf 5d": 0.48, "Mo 4d": 0.46}}, "structure": {"cell": {"a": 5.338, "c": 26.152}, "sites": [["Sc", "3a", 0, 0, 0], ["Hf", "3a", 0, 0, 0.1253], ["Hf", "3a", 0, 0, 0.5003], ["Hf", "3a", 0, 0, 0.625], ["Mo", "3a", 0, 0, 0.3127], ["Mo", "3a", 0, 0, 0.8127], ["Mo", "9b", 0.1666, 0.8334, 0.8958], ["Mo", "9b", 0.1665, 0.8335, 0.3961]], "relaxed_in": "r²SCAN", "starting_structure": "a guess, made by putting other elements into another crystal's structure, and relaxing or resizing it with learned potentials"}, "ground_state": {"method": "r²SCAN", "program": "our DFT code", "energy_above_hull_meV_per_atom": 3, "magnetic_order": "none"}, "notes_on_the_results": {"notes": ["Within 1.5 eV of the Fermi level the density of states, per eV and atom and averaged over about 0.1 eV, is highest (1.55) at −0.80 eV. It stays above half of that from −2.63 to −0.23 eV, which reaches beyond those 1.5 eV. Within 1.5 eV of the Fermi level it is lowest (0.46) at +0.45 eV."]}, "run_times": {"this_property": ["Our DFT code, r²SCAN single point with density of states (12 atoms, 8×8×8 k-mesh, 15×15×15 k-mesh for the density of states): 1.9 min on 16 vCPUs (AMD EPYC)."]}}